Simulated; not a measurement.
{"material": "Pm-3m SrHg(111) on P-3m1 GeSb₄Te₇(0001)", "family": "metals on semiconductors and insulators", "design": {"substrate": "GeSb4Te7", "film": "SrHg", "fit": 1}, "method": "Our DFT code. r²SCAN+rVV10 with PAW at 480 eV and a dipole correction, on two stoichiometric slabs that meet at one interface, in vacuum. A metal's slab is about 12 Å thick, and another's about 18 to 22 Å, or less in the densest crystals. The learned potential PET-MAD, with D3, thins the strained film, relaxes each slab's far face, and searches the placings of a few stored endings. It moves a magnetic metal, and some other magnets, only as a whole, and those thin as a usual metal does. For up to three pairs of endings, DFT then relaxes up to 6 Å on each side of the interface, with the rest of the film rigid, and the same atoms of each slab alone. The values are those of the pair with the highest work of separation less the cost of its two cuts, which is the potential's less what the bare slabs gain in DFT. Band edges are the unstrained bulk crystals' in HSE06, plus spin–orbit shifts from r²SCAN in VASP where an element is as heavy as Cu (in a magnet, only with Se, Br, Te or I). They are lined up by the atoms' potentials in each slab's middle, and followed to the interface along any field there. Where a metal's carriers enter r²SCAN's own bands, they are read just behind the relaxed atoms. The crystals were relaxed once beforehand in VASP's r²SCAN+rVV10, and PET-MAD ranked their faces.", "check_against_measurements": {"summary": "The barriers were compared with published measurements on 249 pairs, whatever face was measured and with a pair's two barriers related by its measured gap, and were 0.45 eV off for electrons and 0.53 for holes (root mean square), with the largest misses on wide gaps. Their differences between two substrates under one metal beat predicting none, though for electrons only narrowly without the gaps of over 5 eV, but those between two metals on one substrate didn't: they were 0.44 eV off against 0.38, though 70% of those measured at 0.2 eV or more had the right sign. The works were compared with those of 62 pairs, mostly from liquid drops on ceramics or glass and then raised by 28% (the median by which the solid metals' calculated surface energies exceed their liquids' measured surface tensions), and were 0.76 J/m² too high on average, most of all on nitrides, SiC and diamond, and their differences were worse than predicting none (1.04 against 0.54 J/m²). The dipole is unchecked. Where two metals' barriers were calculated to differ by 0.65 eV or more, the measured difference was typically a third of that, so a ranking of metals is the calculation's, and may not hold in real contacts. The 25 electron barriers that were calculated at 0.6 eV or less, with 1.5 eV or more for holes, were 0.5 eV too low on average. About a fifth of the library was added after this comparison: most of its magnets, ordered alloys and semimetals, every crystal of over 24 atoms, and those with Pr, Nd or a noble gas. Eleven electron barriers with those metals, seven of them Cr's, were then 0.77 eV off, or 0.43 without Cr on BN, which was 2.2 eV too low. Three more were stopped unfinished.", "properties": {"electron barrier": {"bar": "missed, with an error in a change of substrate of 0.63 eV, against a bar of 0.40 and 1.31 for predicting no change", "least_change_taken_as_resolved": "0.65 eV"}, "hole barrier": {"bar": "missed, with an error in a change of substrate of 0.80 eV, against a bar of 0.40 and 1.71 for predicting no change", "least_change_taken_as_resolved": "0.8 eV"}}, "failed": {"a barrier's change between two metals on one substrate": "an error of 0.44 eV, against a bar of 0.40 and 0.38 for predicting no change", "work of separation": "an error in a change of 1.04 J/m², against a bar of 0.45 and 0.54 for predicting no change"}}, "known_limit": "Against measurements of liquid metals on crystals with a gap, this method's works of separation did worse than predicting no change. They are those of ideal, clean faces, and can be many times the measured ones, above all on diamond, SiC and nitrides.", "no_result": "The band edges of bulk GeSb₄Te₇ couldn't be calculated, so no DFT was run on the interface. The electrons did not reach self-consistency.", "run_times": ["structure search with the learned potential PET-MAD and D3 (132 atoms): 291 s on 16 vCPUs (AMD EPYC).", "r²SCAN+rVV10 potentials and edges of a bulk crystal in our DFT code (12 atoms): 17 s on 16 vCPUs (AMD EPYC).", "HSE06 band edges of a bulk crystal in our DFT code (12 atoms): 36 s on 16 vCPUs (AMD EPYC).", "a step, with no result: 393 s on 16 vCPUs (AMD EPYC)."]}